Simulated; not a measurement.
{"film": "amorphous Ga–Zn oxide (Ga:Zn = 1:2)", "defect": "one added F", "series": "Added F atoms in amorphous Ga–Zn oxide (Ga:Zn = 1:2), from site to site", "method": "Plane-wave PAW DFT in our DFT code, at the one k-point (¼, ¼, ¼) and at the film's own fixed lattice. r²SCAN found the structures, with the middle of a smooth cutoff at 330 eV in the searches and then at 540 eV. HSE06, DD-PBE0 and HISS are single points at those structures, at 510 eV. DD-PBE0 has 1/ε∞ = 0.302 of exact exchange, by the film's calculated ε∞, and HISS is a double range-separated hybrid. An even number of electrons was relaxed without spin, and then tested for a lower magnetic state in r²SCAN, but not in the hybrids. \"HSE06, relaxed\" is no single point, but has each structure converged again in HSE06. At each charge DFT relaxed starting structures about the site. Where a first round of those gave a form of the wanted sort, with an even number of electrons, a learned potential proposed more. The lowest form of that sort was taken, which needn't be the lowest in the cell. Where hops were searched, it then settled, step by step, into any lower minimum that it reaches with its charge kept, either over less than 0.2 eV or, if that minimum is no hop away, by a way no higher than its lowest hop. The film wasn't annealed about it. Only the ion F⁻ was searched, between the film's atoms or in the place of an O that it pushes out. The first starts lay within about 3.5 Å of the chosen O, and were followed wherever they relaxed to. A hop moves the defect by over 1.5 Å, or changes which anions are bonded to each other. It keeps its charge all the way, and in r²SCAN has a barrier back of at least 0.15 eV. Ways on which the charge leaves for a band weren't aimed at, and don't count. A move of under 2.5 Å counts only if the ion both loses a metal and gains one. Changing places with an O was hardly searched. A hop may only cross the void that it's in, and leaving that can take several times as much, so the lowest doesn't show how mobile it is. A hop's barrier is r²SCAN's highest saddle over the start, with no zero-point energy or correction for images. Where it has several, those within 0.1 eV of that one were tested too, and some lower ones, as where its prefactor is large. Its rate adds the waiting time over any of them that lengthens the wait by a quarter or more in some method. An untested one may still be the slowest. A rate is along that one way, and counts no time in any minimum but the start. A hop's end may fall further. A single hop may be undone, so these aren't the activation energies of diffusion. Climbing-image nudged elastic bands (NEBs) ran towards the likeliest neighbouring minima. A saddle was sought at each hump, and any that converged was relaxed down both sides, until saddles, or NEBs with no hump, joined the two ends, or a few rounds had run. The lowest hops found are given, with each sort of end in turn. Rates are from harmonic transition-state theory with quantum modes and no thermal expansion, times Skodje and Truhlar's tunnelling factor for a parabolic barrier. A prefactor is one saddle's rate divided by exp(−barrier/kT), so it includes the zero-point energy, which the barrier leaves out. Every method's rate has r²SCAN's prefactor, in which any other mode within 15 cm⁻¹ of zero counts as 15. The modes are the whole cell's, at the lower cutoff. Structures and charges are r²SCAN's. A way that was still unjoined after a few rounds of NEBs was dropped, unless those put it under every joined hop, in which case more were run. In, Ga and Zn count as bonded to O, F or N within 2.65, 2.35 and 2.5 Å, and to Cl within 0.35 more. Two anions are bonded within 2.1 Å, or 2.3 with Cl. A metal's count of O leaves out an added O₂. Its bond to O is broken or made if it passes that length by 0.15 Å on both sides.", "film's_making": "The film is modelled by 7 cubic, periodic and stoichiometric cells of 156 atoms, with no surface and no hydrogen of their own. A learned potential cooled each from a melt, at 30 K/ps from 1,900 to 700 K, at no pressure. Most compositions were cooled more slowly, but those like this one then tend to crystallise. 1 more of this film's cells was dropped for beginning to crystallise. r²SCAN relaxed the cells to zero pressure, though a cube keeps a shear stress of about 1 GPa, and aged them: it put a vacancy (neutral, and +2) or a proton at each O, or a hydride beside each metal atom, relaxed, undid that and relaxed again, and kept any form that was over 0.04 eV lower with no O–O or metal–metal bond. A wider search can still find lower ones. A sputtered or ALD film isn't made so, and its structure may differ.", "known_errors": "At 14 sites of seven such defects in two compositions, r²SCAN's search was repeated with about twice the starts and paths. Two, of F and Cl in an O's place, found lower starts and hadn't ended. Of the others' 14 lowest barriers, eight stayed within 0.05 eV, and six fell, by 3 to 23%, so a lower hop is often missed. Converged again in cells four times as large, in r²SCAN at the lower cutoff, 13 barriers moved by 0.06 eV (root mean square; 4% of their mean), and one of them by about 20%. Another, which moves 26 atoms, didn't converge there. At the same structures, 94 r²SCAN barriers, none of them O₂'s, differed in VASP by 0.05 eV (root mean square; 4% of their mean), and the oxide ion's by 9%. Against the RPA at the same structures, 131 barriers of F, Cl, N₂ and the oxide ion differed by 8% in r²SCAN, 4% in HSE06, 5% in DD-PBE0 and 14% in HISS (root mean squares, over their mean of 1.3 eV). These defects' prefactors weren't tested, and nor was the harmonic approximation.", "lab_check": "We know of no measured barrier or rate that is surely this defect's, so these values are unchecked.", "cell": {"atoms": "Ga24 Zn48 O84", "side_Å": 12.61, "film's_density_g/cm³": 5.14}, "site": "cell 3, site 113, an O that was chosen at random, apart from its cell's others", "charges": [{"charge": "−1", "start": {"it_is": "a fluoride ion", "its_anions": [{"atom": "F", "its_metals_(and_how_many_O_each_has)": "Ga at 1.92 Å (4 O), Zn at 2.25 Å (4 O), Zn at 2.31 Å (4 O)", "Bader_charge_e": -0.8}]}, "search": "21 relaxations at neighbouring places, 28 NEBs and 27 saddles, some of which may be the same", "hops": [{"hop": "F moves to another place", "its_move_Å": 5.31, "its_metals": {"kept": "none", "lost": "GaZn2", "gained": "Zn4"}, "saddles_on_the_way": 2, "film's_change": {"furthest_move": "F by 5.31 Å", "move_over_0.5_Å": "1 F, 6 O and 2 Zn", "bonds_broken": "5 Zn–O", "bonds_made": "6 Zn–O"}, "saddle": {"its_unstable_mode_moves_most": "F", "its_anions": [{"atom": "F", "its_metals_(and_how_many_O_each_has)": "Zn at 1.96 Å (4 O), Zn at 1.96 Å (3 O), Zn at 2.13 Å (4 O)", "Bader_charge_e": -0.79}], "atoms_within_3.5_Å_of_the_moving_F_xyz": "F 0.00 0.00 0.00; Zn -1.05 0.46 -1.59; Zn 0.88 -1.75 -0.13; Zn 0.53 2.06 0.19; O 0.99 1.37 1.86; O -1.45 -1.79 -1.16; O 0.47 1.80 -1.79; O 2.52 -0.65 -0.33; O -2.52 0.73 -0.31; O 1.06 -1.62 1.82; Zn -2.45 -1.10 0.43; Zn 2.30 -0.04 1.68; Zn 2.08 0.45 -1.90; O -1.04 3.27 0.28; O -2.03 -1.86 2.11", "imaginary_wavenumber_cm⁻¹": 45}, "end": {"it_is": "a fluoride ion", "its_anions": [{"atom": "F", "its_metals_(and_how_many_O_each_has)": "Zn at 2.10 Å (3 O), Zn at 2.11 Å (4 O), Zn at 2.28 Å (4 O), Zn at 2.29 Å (4 O)", "Bader_charge_e": -0.81}]}, "end_over_the_start_eV": {"r²SCAN": 0.08, "HSE06": 0.06, "DD-PBE0": 0.06, "HISS": 0.09, "HSE06, relaxed": 0.06}, "barrier_eV": {"r²SCAN": 0.85, "HSE06": 0.82, "DD-PBE0": 0.8, "HISS": 0.79, "HSE06, relaxed": 0.83}, "barrier's_range_across_methods": {"eV": 0.06, "percent_of_their_mean": 7}, "zero-point_change_eV": 0.01, "rates": {"100 °C": {"prefactor_THz": 2.3, "log10_of_the_rate_per_second": {"r²SCAN": 0.9, "HSE06": 1.2, "DD-PBE0": 1.6, "HISS": 1.6, "HSE06, relaxed": 1.2}, "range_in_decades": 0.8}, "250 °C": {"prefactor_THz": 2.6, "log10_of_the_rate_per_second": {"r²SCAN": 4.2, "HSE06": 4.5, "DD-PBE0": 4.7, "HISS": 4.8, "HSE06, relaxed": 4.5}, "range_in_decades": 0.6}, "400 °C": {"prefactor_THz": 2.8, "log10_of_the_rate_per_second": {"r²SCAN": 6.1, "HSE06": 6.3, "DD-PBE0": 6.5, "HISS": 6.5, "HSE06, relaxed": 6.3}, "range_in_decades": 0.4}}}, {"hop": "F moves to another place", "its_move_Å": 5.11, "its_metals": {"kept": "none", "lost": "GaZn2", "gained": "GaZn"}, "saddles_on_the_way": 3, "film's_change": {"furthest_move": "F by 5.11 Å", "move_over_0.5_Å": "1 F, 4 Zn and 5 O", "bonds_broken": "5 Zn–O", "bonds_made": "4 Zn–O"}, "saddle": {"its_unstable_mode_moves_most": "Zn", "its_anions": [{"atom": "F", "its_metals_(and_how_many_O_each_has)": "Zn at 2.03 Å (4 O), Zn at 2.17 Å (4 O), Zn at 2.19 Å (4 O)", "Bader_charge_e": -0.81}], "atoms_within_3.5_Å_of_the_moving_F_xyz": "F 0.00 0.00 0.00; Zn -0.80 0.81 -1.68; Zn -1.64 -1.40 0.25; Zn 1.47 -1.63 -0.09; Ga 0.17 -0.55 2.59; O -0.09 -2.68 0.23; O 1.83 -0.85 1.84; O -2.52 -0.21 -1.12; O -1.53 -0.93 2.11; O 0.98 1.51 -2.10; O 2.94 -0.51 -0.64; O -1.80 2.36 -1.02; Ga 2.53 0.55 -2.12; Ga -1.17 3.22 0.44", "imaginary_wavenumber_cm⁻¹": 63}, "end": {"it_is": "a fluoride ion", "its_anions": [{"atom": "F", "its_metals_(and_how_many_O_each_has)": "Ga at 1.92 Å (4 O), Zn at 2.32 Å (5 O)", "Bader_charge_e": -0.81}]}, "end_over_the_start_eV": {"r²SCAN": -0.2, "HSE06": -0.27, "DD-PBE0": -0.25, "HISS": -0.22, "HSE06, relaxed": -0.27}, "barrier_eV": {"r²SCAN": 1.11, "HSE06": 1.13, "DD-PBE0": 1.16, "HISS": 1.15, "HSE06, relaxed": 1.13}, "barrier's_range_across_methods": {"eV": 0.05, "percent_of_their_mean": 4}, "zero-point_change_eV": 0.0, "rates": {"100 °C": {"prefactor_THz": 4.6, "log10_of_the_rate_per_second": {"r²SCAN": -2.3, "HSE06": -2.6, "DD-PBE0": -2.9, "HISS": -2.9, "HSE06, relaxed": -2.6}, "range_in_decades": 0.6}, "250 °C": {"prefactor_THz": 5.2, "log10_of_the_rate_per_second": {"r²SCAN": 2.0, "HSE06": 1.8, "DD-PBE0": 1.6, "HISS": 1.6, "HSE06, relaxed": 1.9}, "range_in_decades": 0.4}, "400 °C": {"prefactor_THz": 5.5, "log10_of_the_rate_per_second": {"r²SCAN": 4.4, "HSE06": 4.3, "DD-PBE0": 4.1, "HISS": 4.1, "HSE06, relaxed": 4.3}, "range_in_decades": 0.3}}}], "barriers_of_the_other_hops_that_were_found,_in_r²SCAN_at_the_lower_cutoff_eV": [1.23, 1.3, 1.46, 1.8], "notes": ["r²SCAN's search also met a minimum 0.31 eV under the start, with the defect 7.1 Å away and 9 of the atoms moved by over 0.5 Å."]}], "note_on_the_runs": "A run of rough relaxations has up to four, with the time of all and the steps of the longest.", "run_times": ["rough r²SCAN relaxations of a search, in our DFT code, 6 runs (157 atoms): 302 to 749 s each on 4 vCPUs (AMD EPYC, AMD EPYC 9755, Intel Xeon).", "rough r²SCAN bands, with their saddles and descents, in our DFT code, 28 runs (157 atoms): 197 to 5,267 s each on 4 vCPUs (AMD EPYC, AMD EPYC 9755, Intel Xeon).", "r²SCAN saddle search and single point, in our DFT code, 2 runs (157 atoms): 226 to 244 s each on 8 vCPUs (AMD EPYC).", "single points in HSE06, DD-PBE0, HISS, with the search for lower states, in our DFT code, 4 runs (157 atoms): 37 to 89 s each on one H100.", "HSE06 saddle search and single point, in our DFT code, 2 runs (157 atoms): 26 to 29 s each on one H100.", "r²SCAN relaxation and single point, in our DFT code, 2 runs (157 atoms): 195 to 218 s each on 8 vCPUs (AMD EPYC, AMD EPYC 9755).", "HSE06 relaxation and single point, in our DFT code, 2 runs (157 atoms): 20 to 22 s each on one H100.", "the whole cell's rough r²SCAN force constants, by finite differences, in our DFT code, 3 runs (157 atoms): 192 to 227 s each on one H100."]}